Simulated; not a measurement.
{"series": "Adsorption of AlCl3 on hydroxylated Al₂O₃, beyond DFT", "what_changes": "its form and face", "about": "These values are gathered from the members' own records, and the series may have further members that aren't given here. A pair of members is compared in the methods that have both. The methods disagree on it if two put it in opposite orders, each by more than any stated margin, and it's otherwise too close to tell if one is within that margin. Signs are counted likewise. A percentage is null where the mean size is within the margin. Agreement between methods doesn't show that they're right.", "quantities": [{"quantity": "adsorption energy, in eV", "methods_and_checks": ["Plane-wave PAW DFT, with one adsorbate in a periodic slab's cell. A learned potential proposed the poses, r²SCAN+rVV10 relaxed the best, and the other functionals took its lowest structure, which they relaxed again on metals and left as it was elsewhere, so another form may be lower in them. Each value is for the lowest structure found in which the adsorbate stays whole, counted from the clean slab and the free adsorbate, and is negative for binding. A member that reacted in every start, or in effect in its lowest structure, is missing. Reactions weren't searched for and no barrier was calculated, so a member with no remark on a lower product may be only metastable too. Members can also differ in their cell, as each one's coverage shows, and unlike surfaces in their slab's thickness and in how fully they're ended. The methods beyond DFT are single points on r²SCAN+rVV10's structures. The RPA takes the whole slab and PBEsol's orbitals, and rSE adds renormalised single excitations. A CCSD(T)-corrected value is RPA+rSE's on the slab, or failing that r²SCAN+rVV10's, plus CCSD(T)'s difference from it on a capped cluster."], "members": [{"member": "hydroxylated α-Al₂O₃(0001), with 15.3 bridging OH per nm²", "note": "0.7 per nm²; Al bonded to the surface's O at 2.01 Å, hydrogen-bonded; counted from the monomer, though its vapour can be largely dimers; in r²SCAN+rVV10 its class is unchecked against measurements; in RPA+rSE its class is unchecked against measurements", "RPA+rSE": -2.76, "RPA": -2.56, "r²SCAN+rVV10": -2.99, "rev-vdW-DF2": -2.7, "RPBE-D3": -2.48, "HSE06-D3": -3.2, "ωB97M-V": -2.98}, {"member": "amorphous Al₂O₃ with 7.2 OH per nm²", "note": "0.9 per nm²; Al bonded to the surface's O at 1.80 Å, hydrogen-bonded, with 1 O–H bond of the slab opened, reaching below the outermost atoms; counted from a metastable form of the clean slab; counted from the monomer, though its vapour can be largely dimers; in r²SCAN+rVV10 its class is unchecked against measurements; in RPA+rSE its class is unchecked against measurements", "RPA+rSE": -2.63, "RPA": -2.51, "r²SCAN+rVV10": -2.77, "rev-vdW-DF2": -2.41, "RPBE-D3": -2.32, "HSE06-D3": -2.86, "ωB97M-V": -2.8}], "agreement": {"margin": 0.05, "all methods": {"on_each_member's_sign": {"agree": 2, "disagree": 0}, "on_each_pair's_order": {"agree": 0, "disagree": 0, "too_close_to_tell": 1}}, "RPA against RPA+rSE": {"on_each_member's_sign": {"agree": 2, "disagree": 0}, "on_each_pair's_order": {"agree": 0, "disagree": 0, "too_close_to_tell": 1}, "mean_difference": 0.16, "mean_absolute_difference_as_percent_of_the_mean_size": 5.9, "mean_absolute_difference_in_changes_between_members_as_percent_of_their_mean_size": 61.5}, "r²SCAN+rVV10 against RPA+rSE": {"on_each_member's_sign": {"agree": 2, "disagree": 0}, "on_each_pair's_order": {"agree": 1, "disagree": 0}, "mean_difference": -0.185, "mean_absolute_difference_as_percent_of_the_mean_size": 6.9, "mean_absolute_difference_in_changes_between_members_as_percent_of_their_mean_size": 69.2}, "rev-vdW-DF2 against RPA+rSE": {"on_each_member's_sign": {"agree": 2, "disagree": 0}, "on_each_pair's_order": {"agree": 1, "disagree": 0}, "mean_difference": 0.14, "mean_absolute_difference_as_percent_of_the_mean_size": 5.2, "mean_absolute_difference_in_changes_between_members_as_percent_of_their_mean_size": 123.1}, "RPBE-D3 against RPA+rSE": {"on_each_member's_sign": {"agree": 2, "disagree": 0}, "on_each_pair's_order": {"agree": 1, "disagree": 0}, "mean_difference": 0.295, "mean_absolute_difference_as_percent_of_the_mean_size": 10.9, "mean_absolute_difference_in_changes_between_members_as_percent_of_their_mean_size": 23.1}, "HSE06-D3 against RPA+rSE": {"on_each_member's_sign": {"agree": 2, "disagree": 0}, "on_each_pair's_order": {"agree": 1, "disagree": 0}, "mean_difference": -0.335, "mean_absolute_difference_as_percent_of_the_mean_size": 12.4, "mean_absolute_difference_in_changes_between_members_as_percent_of_their_mean_size": 161.5}, "ωB97M-V against RPA+rSE": {"on_each_member's_sign": {"agree": 2, "disagree": 0}, "on_each_pair's_order": {"agree": 1, "disagree": 0}, "mean_difference": -0.195, "mean_absolute_difference_as_percent_of_the_mean_size": 7.2, "mean_absolute_difference_in_changes_between_members_as_percent_of_their_mean_size": 38.5}}}]}